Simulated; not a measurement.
{"formula": "Y6CoCl10", "space_group": "P-1", "property": "band gap", "method": {"name": "HSE06, without phonons or spin–orbit coupling", "program": "dft", "known_error": "In our tests on 44 magnetic insulators of 3d metals, HSE06 missed the measured gap, mostly an edge of absorption, by 0.7 eV on average, and was usually too wide."}, "notes": ["Whether the gap is direct is judged in the zone of the magnetic cell, which is twice as large as the crystal's primitive cell and folds its bands.", "HSE06 can hold up moments and open a false gap in a compound that is really a metal, as many with one d electron or a mixed valence are.", "The remaining notes are on the crystal's structure and ground state.", "r²SCAN+rVV10 can choose the wrong magnetic order, or give one to a crystal that really has none."], "values": {"band_gap_eV": 0.81, "gap_type": "indirect", "least_direct_gap_eV": 0.85, "sizes_of_the_largest_moments_within_atomic_spheres_μB": {"Co": 1.07, "Y": 0.11}}, "structure": {"cell": {"a": 6.975, "b": 8.557, "c": 8.702, "alpha": 109.69, "beta": 97.19, "gamma": 106.88}, "sites": [["Y", "2i", 0.0251, 0.6991, 0.9034], ["Y", "2i", 0.1332, 0.0503, 0.7481], ["Y", "2i", 0.3766, 0.1495, 0.1934], ["Co", "1a", 0, 0, 0], ["Cl", "2i", 0.0912, 0.3735, 0.8285], ["Cl", "2i", 0.1986, 0.7336, 0.6417], ["Cl", "2i", 0.2575, 0.0854, 0.4615], ["Cl", "2i", 0.3663, 0.4727, 0.2814], ["Cl", "2i", 0.4463, 0.8212, 0.0809]], "relaxed_in": "r²SCAN+rVV10", "starting_structure": "a guess, made by putting other elements into another crystal's structure, and relaxing or resizing it with learned potentials"}, "ground_state": {"method": "r²SCAN+rVV10", "program": "dft", "energy_above_hull_meV_per_atom": 0, "band_gap_eV": 0.34, "magnetic_order": "antiferromagnetic"}, "run_times": {"this_property": ["HSE06 single point with band energies, 2 runs (34 atoms, 8 k-points, bands at 6 k-points, spin-polarised): 1.7 min each on 32 vCPUs (Intel Xeon).", "PBEsol+U single point, 4 runs (34 atoms, 6 k-points, spin-polarised): 27 to 43 s each on 4 vCPUs (Intel Xeon), summing to 2.2 min.", "PBEsol+U search for the lowest filling of the orbitals (34 atoms, 6 k-points, spin-polarised, light settings): 64 s on 4 vCPUs (Intel Xeon).", "Together these used 2.1 vCPU-hours."]}}